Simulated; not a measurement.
{"reaction": "MoF5 + SiH2Cl2 → MoHF4 + SiHCl2F", "what": "Exchange of ligands in the gas: F on Mo changes places with H on the Si of SiH2Cl2.", "about": "One reaction of two uncharged molecules in the gas. The first is a precursor for atomic layer or chemical vapour deposition, a fragment of one or the product of its earlier exchanges, and the other a co-reactant, etchant, by-product or radical that it may meet. Such reactions run where doses overlap, and are only analogues of those on a surface. The reaction was listed by rule, so the same pair may react faster in another way, and its molecules may never have been made. Each is taken as a monomer, though some, such as BH3 and many of Al's, dimerise. Formulas show which atoms are joined, and no multiple bonds.", "method": {"program": "PySCF 2.15.1, in Gaussian basis sets with density fitting. Elements beyond Kr have scalar-relativistic core potentials, and lighter ones no relativity.", "search": "The learned potential OrbMol-v2 searched each molecule's shapes, conformers and spins. It sought the path from random guesses with the bonds half made, and by drawing the free molecules together, and followed each saddle down on both sides. Isomers of one complex are taken to interconvert freely.", "structures": "The lowest few forms of each molecule and the lowest path's saddles were relaxed in ωB97X-D3(BJ), in def2-TZVP with def2-SVP on C and H. So were that path's intermediates, and the reactants' complex and the deepest one where the potential binds them by over 34 kJ/mol, in one whole spin. That functional also gave the harmonic vibrations (by finite differences), the dipoles, the Mayer bond orders and the Hirshfeld charges, whose free atoms are spherical, spin-restricted Hartree–Fock ones. A structure that is marked as repeated is ωB97X-V's instead, as are its vibrations.", "energies": "Single points on those structures in def2-TZVPD, with no counterpoise correction. ωB97M-V is the main method, and each molecule has the spin that is lowest in it. Open shells are unrestricted, and so is a singlet saddle, pair's complex or molecule with a partly filled d shell, where ωB97X-D3(BJ) finds that lower. Those states were tested for stability only in that functional, from which the others start. The d⁰ molecules of Cr, Ru and Os were tested too, unless a doubt says otherwise, but are taken as open shells only where all four functionals prefer that by 8 kJ/mol or more, since exact exchange favours it. Other singlet molecules are restricted and untested. r²SCAN has no exact exchange, and usually puts barriers too low. Spin–orbit coupling is left out, but for the levels of free O, OH and halogen atoms, which are from separate first-order PBE0 runs in our DFT code.", "CCSD(T)": "On restricted Hartree–Fock orbitals with a frozen core, in def2-TZVPP, plus MP2's change on going to def2-QZVPP. It isn't extrapolated to a complete basis. Transition metals' outer s and p shells, and the d shells of Ga to Br and In to I, are correlated in these valence bases with no counterpoise correction, which overbinds their saddles and complexes (by up to 26 kJ/mol, or 39%, in a few tests in MP2).", "thermal_terms": "Ideal gases at 1 bar, of rigid rotors with unscaled harmonic vibrations, each in one conformer. The entropy of modes under about 100 cm⁻¹ is damped by Grimme's formula. All the methods share these terms.", "rates": "Transition-state theory from the free reactants over each saddle, with Eckart's tunnelling. That is in series with their meeting, as hard spheres 5 Å across, and with the products' parting, by detailed balance with such a meeting (or for a single product, with its falling apart at kT/h). They're forward rates, in the limit of high pressure, with any complex in a steady state. An error of 10 kJ/mol changes one eightfold at 300 °C. The shared entropies' error can be tenfold too, and isn't in the spread."}, "known_errors": ["Against measurements on small molecules, ωB97M-V missed three of our five marks. Its reaction enthalpies are off by 7 kJ/mol on average (8%) in 27 cases with no transition metal, which passed, and by 20 (24%) in 14 with one, which missed. Its 16 rates of abstraction are off threefold on average, which passed. Its 12 other rates are off twentyfold, and their changes between like cases by 106%, which missed. The worst are its only two of transition metals: Ti(NMe2)4 with NH3 is ten million times too slow, for no known reason, and Fe(CO)4 with H2, which changes spin, 20,000 times too fast. Its 20 activation energies are off by 7 kJ/mol (42%), which missed. In that order CCSD(T), which lacks that Ti case, is off by 6%, 16%, elevenfold, eightfold and 21%. Four more cases have no calculated rate. Nearly all the rates are of silanes and germanes, and none is of Mo, W, Ru, Rh or Ir, nor of an exchange between centres, a silylation, an addition to an oxo or a transfer of O.", "In 47 random cases with a rate, most of them small, a separate search from other random starts gave one over ten times higher in 1 (2%), by 300,000 times, and over ten times lower in 2.", "DFT refines only the potential's lowest saddle for a stage, unless that fails. "], "molecules": {"MoF5": {"spin": "doublet", "reacting_bonds": ["Mo–F 1.81 Å, order 0.96"], "charges_e": ["Mo +1.08"], "dipole_D": 0.73, "symmetry_number": 2}, "SiH2Cl2": {"spin": "singlet", "reacting_bonds": ["Si–H 1.47 Å, order 0.94"], "charges_e": ["Si +0.35"], "dipole_D": 1.23, "symmetry_number": 2}, "MoHF4": {"spin": "doublet", "reacting_bonds": ["Mo–H 1.65 Å, order 0.97"], "charges_e": ["Mo +0.96"], "dipole_D": 0.42, "symmetry_number": 2}, "SiHCl2F": {"spin": "singlet", "reacting_bonds": ["Si–F 1.59 Å, order 1.15"], "charges_e": ["Si +0.43"], "dipole_D": 1.05, "symmetry_number": 1}}, "reaction_enthalpy_at_298_K_kJ_mol": {"ωB97M-V": -59.7, "PW6B95-D3(BJ)": -54.0, "PBE0-D3(BJ)": -49.8, "r²SCAN-D4": -43.4, "CCSD(T)": -62.8, "range": "19.4 kJ/mol, 36% of their mean size", "signs": "agree"}, "of_which_zero_point_kJ_mol": 0.8, "reaction_entropy_at_298_K_J_mol_K": 1.2, "ωB97M-V_reaction_free_energy_at_1_bar_kJ_mol": {"100 °C": -60.4, "200 °C": -61.1, "300 °C": -61.8, "400 °C": -62.6}, "paths": [{"whole_spin": "doublet", "tries": 192, "path": "The lowest found. A lower one may exist.", "stages": [{"repeated": "So it was repeated in ωB97X-V, which gave any structure and vibrations here. ", "saddle_between": "the reactants' complex and the products' complex, by descents in DFT", "imaginary_mode_cm-1": "114i", "enthalpy_over_the_free_reactants_at_298_K_kJ_mol": {"ωB97M-V": 34.2, "PW6B95-D3(BJ)": 29.1, "PBE0-D3(BJ)": 32.4, "r²SCAN-D4": 27.2, "CCSD(T)": 33.2, "range": "7.0 kJ/mol, 22% of their mean size", "signs": "agree"}, "of_which_zero_point_kJ_mol": 5.3, "entropy_at_298_K_J_mol_K": -183.1, "parting": ["Mo–F 2.07 Å, order 0.38", "Si–H 1.70 Å, order 0.43"], "forming": ["Mo–H 1.84 Å, order 0.53", "Si–F 1.84 Å, order 0.58"], "other_bonds_between_the_two": ["Mo–Si 2.97 Å, order 0.21"], "charge_on_the_first_reactants_atoms_e": 0.02, "spin_on_them": 0.99, "structure_Å": "Mo 0.00 0.00 0.00; F 1.22 1.26 0.53; F -1.09 0.01 1.46; F -0.60 -1.63 -0.49; F -0.90 1.31 -0.92; F 1.35 -0.31 -1.53; Cl 3.83 -1.17 1.14; Si 2.68 -1.15 -0.58; H 3.61 -0.44 -1.47; H 1.43 -1.01 0.56; Cl 2.33 -3.06 -1.16"}], "lowest_complexes_found": [{"what": "the products' complex", "enthalpy_over_the_free_reactants_at_298_K_kJ_mol": {"ωB97M-V": -81.8, "PW6B95-D3(BJ)": -75.5, "PBE0-D3(BJ)": -66.7, "r²SCAN-D4": -65.1, "range": "16.7 kJ/mol, 23% of their mean size", "signs": "agree"}, "entropy_at_298_K_J_mol_K": -160.2, "parting": ["Mo–F 2.60 Å, order 0.09", "Si–H 5.35 Å, order 0.00"], "forming": ["Mo–H 1.65 Å, order 0.97", "Si–F 1.61 Å, order 0.99"], "charge_on_the_first_reactants_atoms_e": -0.19, "spin_on_them": 1.0}, {"what": "the reactants' complex", "enthalpy_over_the_free_reactants_at_298_K_kJ_mol": {"ωB97M-V": -32.2, "PW6B95-D3(BJ)": -31.6, "PBE0-D3(BJ)": -27.8, "r²SCAN-D4": -32.0, "range": "4.4 kJ/mol, 14% of their mean size", "signs": "agree"}, "entropy_at_298_K_J_mol_K": -157.9, "parting": ["Mo–F 1.90 Å, order 0.78", "Si–H 1.47 Å, order 0.95"], "forming": ["Mo–H 3.71 Å, order 0.00", "Si–F 2.78 Å, order 0.05"], "other_bonds_between_the_two": ["Mo–Cl 2.65 Å, order 0.43"], "charge_on_the_first_reactants_atoms_e": -0.17, "spin_on_them": 0.99}]}], "rates": {"°C": [100, 200, 300, 400], "log10_rate_constant_cm3_per_molecule_and_s": {"ωB97M-V": [-20.8, -19.7, -18.9, -18.3], "PW6B95-D3(BJ)": [-20.1, -19.1, -18.4, -17.9], "PBE0-D3(BJ)": [-20.5, -19.4, -18.7, -18.1], "r²SCAN-D4": [-19.8, -18.9, -18.2, -17.7], "CCSD(T)": [-20.7, -19.5, -18.8, -18.2], "range": [1.0, 0.8, 0.7, 0.6]}, "ωB97M-V_log10_chance_per_collision": [-11.2, -10.1, -9.4, -8.9], "ωB97M-V_limited_at_300_°C_by": "a saddle", "ωB97M-V_tunnelling_factor_at_the_highest_saddle": [1.0, 1.0, 1.0, 1.0]}, "run_times": ["search over shapes, conformers and spins, with the learned potential OrbMol-v2, 4 runs (5 to 6 atoms): 12 to 21 s each on 4 vCPUs (AMD EPYC, Intel Xeon).", "ωB97X-D3(BJ) relaxations and vibrations, and single points in four functionals, in PySCF, 2 runs (6 atoms): 750 to 1,001 s each on 16 vCPUs (AMD EPYC, Intel Xeon).", "ωB97X-D3(BJ) relaxations and vibrations, and single points in four functionals, in PySCF, 2 runs (5 atoms): 66 to 121 s each on 4 vCPUs (AMD EPYC, Intel Xeon).", "search for a reaction's path, with the learned potential OrbMol-v2, 2 runs (11 atoms): 302 to 405 s each on 16 vCPUs (AMD EPYC).", "ωB97X-D3(BJ) saddle search and vibrations, and single points in four functionals, in PySCF (11 atoms): 6,312 s on 16 vCPUs (AMD EPYC).", "ωB97X-V saddle search and vibrations, and single points in four functionals, in PySCF (11 atoms): 6,117 s on 32 vCPUs (AMD EPYC).", "ωB97X-D3(BJ) relaxation of a complex, its vibrations, and single points in four functionals, in PySCF, 2 runs (11 atoms): 1,122 to 1,568 s each on 16 vCPUs (AMD EPYC).", "CCSD(T) in PySCF, with no result as it passed its time limit: 24,004 s on 32 vCPUs (AMD EPYC).", "CCSD(T) in a triple-zeta basis, and MP2 in that and a quadruple-zeta one, in PySCF (11 atoms): 20,620 s on 60 vCPUs (AMD EPYC).", "CCSD(T) in a triple-zeta basis, and MP2 in that and a quadruple-zeta one, in PySCF, 2 runs (6 atoms): 1,092 to 2,412 s each on 16 vCPUs (AMD EPYC).", "CCSD(T) in a triple-zeta basis, and MP2 in that and a quadruple-zeta one, in PySCF, 2 runs (5 atoms): 63 to 154 s each on 4 vCPUs (AMD EPYC)."]}